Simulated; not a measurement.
{"reaction": "MoCp2Cl2 + SiH3N(CH3)2 → Mo(N(CH3)2)Cp2Cl + SiH3Cl", "what": "Exchange of ligands in the gas: Cl on Mo changes places with N(CH3)2 on the Si of SiH3N(CH3)2.", "abbreviations": {"Cp": "cyclopentadienyl, C5H5"}, "about": "One reaction of two uncharged molecules in the gas. The first is a precursor for atomic layer or chemical vapour deposition, a fragment of one or the product of its earlier exchanges, and the other a co-reactant, etchant, by-product or radical that it may meet. Such reactions run where doses overlap, and are only analogues of those on a surface. The reaction was listed by rule, so the same pair may react faster in another way, and its molecules may never have been made. Each is taken as a monomer, though some, such as BH3 and many of Al's, dimerise. Formulas show which atoms are joined, and no multiple bonds.", "method": {"program": "PySCF 2.15.1, in Gaussian basis sets with density fitting. Elements beyond Kr have scalar-relativistic core potentials, and lighter ones no relativity.", "search": "The learned potential OrbMol-v2 searched each molecule's shapes, conformers and spins. It sought the path from random guesses with the bonds half made, and by drawing the free molecules together, and followed each saddle down on both sides. Isomers of one complex are taken to interconvert freely.", "structures": "The lowest few forms of each molecule and the lowest path's saddles were relaxed in ωB97X-D3(BJ), in def2-TZVP with def2-SVP on C and H. So were that path's intermediates, and the reactants' complex and the deepest one where the potential binds them by over 34 kJ/mol, in one whole spin. That functional also gave the harmonic vibrations (by finite differences), the dipoles, the Mayer bond orders and the Hirshfeld charges, whose free atoms are spherical, spin-restricted Hartree–Fock ones.", "energies": "Single points on those structures in def2-TZVPD, with no counterpoise correction. ωB97M-V is the main method, and each molecule has the spin that is lowest in it. Open shells are unrestricted, and so is a singlet saddle, pair's complex or molecule with a partly filled d shell, where ωB97X-D3(BJ) finds that lower. Those states were tested for stability only in that functional, from which the others start. The d⁰ molecules of Cr, Ru and Os were tested too, unless a doubt says otherwise, but are taken as open shells only where all four functionals prefer that by 8 kJ/mol or more, since exact exchange favours it. Other singlet molecules are restricted and untested. r²SCAN has no exact exchange, and usually puts barriers too low. Spin–orbit coupling is left out, but for the levels of free O, OH and halogen atoms, which are from separate first-order PBE0 runs in our DFT code.", "thermal_terms": "Ideal gases at 1 bar, of rigid rotors with unscaled harmonic vibrations, each in one conformer. The entropy of modes under about 100 cm⁻¹ is damped by Grimme's formula. All the methods share these terms.", "rates": "Transition-state theory from the free reactants over each saddle, with Eckart's tunnelling. That is in series with their meeting, as hard spheres 5 Å across, and with the products' parting, by detailed balance with such a meeting (or for a single product, with its falling apart at kT/h). They're forward rates, in the limit of high pressure, with any complex in a steady state. An error of 10 kJ/mol changes one eightfold at 300 °C. The shared entropies' error can be tenfold too, and isn't in the spread."}, "known_errors": ["Against measurements on small molecules, ωB97M-V missed three of our five marks. Its reaction enthalpies are off by 7 kJ/mol on average (8%) in 27 cases with no transition metal, which passed, and by 20 (24%) in 14 with one, which missed. Its 16 rates of abstraction are off threefold on average, which passed. Its 12 other rates are off twentyfold, and their changes between like cases by 106%, which missed. The worst are its only two of transition metals: Ti(NMe2)4 with NH3 is ten million times too slow, for no known reason, and Fe(CO)4 with H2, which changes spin, 20,000 times too fast. Its 20 activation energies are off by 7 kJ/mol (42%), which missed. In that order CCSD(T), which lacks that Ti case, is off by 6%, 16%, elevenfold, eightfold and 21%. Four more cases have no calculated rate. Nearly all the rates are of silanes and germanes, and none is of Mo, W, Ru, Rh or Ir, nor of an exchange between centres, a silylation, an addition to an oxo or a transfer of O.", "In 47 random cases with a rate, most of them small, a separate search from other random starts gave one over ten times higher in 1 (2%), by 300,000 times, and over ten times lower in 2.", "DFT refines only the potential's lowest saddle for a stage, unless that fails. "], "molecules": {"MoCp2Cl2": {"spin": "singlet", "reacting_bonds": ["Mo–Cl 2.44 Å, order 0.91"], "charges_e": ["Mo +0.50"], "dipole_D": 7.45, "symmetry_number": 1}, "SiH3N(CH3)2": {"spin": "singlet", "reacting_bonds": ["Si–N 1.72 Å, order 1.11"], "charges_e": ["Si +0.34"], "dipole_D": 1.06, "symmetry_number": 1}, "Mo(N(CH3)2)Cp2Cl": {"spin": "singlet", "reacting_bonds": ["Mo–N 2.05 Å, order 0.87"], "charges_e": ["Mo +0.55"], "dipole_D": 5.21, "symmetry_number": 1}, "SiH3Cl": {"spin": "singlet", "reacting_bonds": ["Si–Cl 2.05 Å, order 1.13"], "charges_e": ["Si +0.34"], "dipole_D": 1.34, "symmetry_number": 3}}, "reaction_enthalpy_at_298_K_kJ_mol": {"ωB97M-V": 55.8, "PW6B95-D3(BJ)": 52.5, "PBE0-D3(BJ)": 52.4, "r²SCAN-D4": 45.7, "range": "10.1 kJ/mol, 20% of their mean size", "signs": "agree"}, "of_which_zero_point_kJ_mol": -1.5, "ωB97M-V_reaction_free_energy_at_1_bar_kJ_mol": {"100 °C": 68.5, "200 °C": 71.7, "300 °C": 74.9, "400 °C": 78.0}, "paths": [{"whole_spin": "singlet", "tries": 240, "path": "The lowest found. A lower one may exist.", "stages": [{"saddle_between": "the reactants' complex and an intermediate that of the reacting bonds has only the old Si–N and the new Mo–N, by descents in DFT", "imaginary_mode_cm-1": "148i", "enthalpy_over_the_free_reactants_at_298_K_kJ_mol": {"ωB97M-V": 135.6, "PW6B95-D3(BJ)": 129.5, "PBE0-D3(BJ)": 140.4, "r²SCAN-D4": 137.3, "range": "10.9 kJ/mol, 8% of their mean size", "signs": "agree"}, "of_which_zero_point_kJ_mol": 6.5, "entropy_at_298_K_J_mol_K": -215.1, "parting": ["Mo–Cl 3.22 Å, order 0.29", "Si–N 1.78 Å, order 0.91"], "forming": ["Mo–N 3.24 Å, order 0.13", "Si–Cl 2.84 Å, order 0.22"], "charge_on_the_first_reactants_atoms_e": 0.14, "structure_Å": "Mo 0.00 0.00 0.00; C 1.98 0.98 0.82; H 2.84 1.09 0.16; C 1.63 -0.18 1.56; H 2.21 -1.09 1.62; C 0.36 0.04 2.19; H -0.15 -0.64 2.87; C -0.05 1.35 1.81; H -0.94 1.87 2.17; C 0.93 1.92 0.93; H 0.89 2.87 0.41; C -1.25 0.34 -2.00; H -0.72 0.43 -2.94; C -1.48 1.42 -1.12; H -1.22 2.46 -1.33; C -2.09 0.89 0.06; H -2.48 1.48 0.88; C -2.16 -0.52 -0.05; H -2.59 -1.22 0.67; C -1.62 -0.86 -1.34; H -1.52 -1.86 -1.74; Cl 0.19 -2.41 0.30; Cl 1.46 1.72 -2.30; C 1.84 -1.79 -2.65; H 1.29 -1.04 -3.24; H 2.50 -2.36 -3.34; H 1.12 -2.50 -2.21; N 2.59 -1.11 -1.59; C 3.32 -2.09 -0.77; H 3.95 -1.57 -0.04; H 3.98 -2.73 -1.38; H 2.61 -2.73 -0.23; Si 3.76 0.04 -2.30; H 5.01 -0.79 -2.39; H 3.50 0.44 -3.69; H 4.14 1.11 -1.35"}, {"saddle_between": "an intermediate that of the reacting bonds has only the old Si–N and the new Mo–N and the products' complex, by descents on the potential, whose saddle is like this one", "imaginary_mode_cm-1": "258i", "enthalpy_over_the_free_reactants_at_298_K_kJ_mol": {"ωB97M-V": 97.1, "PW6B95-D3(BJ)": 89.9, "PBE0-D3(BJ)": 104.0, "r²SCAN-D4": 108.8, "range": "18.9 kJ/mol, 19% of their mean size", "signs": "agree"}, "of_which_zero_point_kJ_mol": 14.5, "entropy_at_298_K_J_mol_K": -241.1, "parting": ["Mo–Cl 3.56 Å, order 0.06", "Si–N 2.03 Å, order 0.65"], "forming": ["Mo–N 2.37 Å, order 0.49", "Si–Cl 2.26 Å, order 0.80"], "charge_on_the_first_reactants_atoms_e": 0.19, "structure_Å": "Mo 0.00 0.00 0.00; C -0.50 -1.88 -1.16; H 0.15 -2.75 -1.07; C -1.57 -1.56 -0.26; H -1.90 -2.17 0.58; C -2.13 -0.35 -0.74; H -3.01 0.15 -0.33; C -1.41 0.09 -1.89; H -1.56 1.01 -2.45; C -0.43 -0.88 -2.16; H 0.30 -0.80 -2.96; C -0.46 0.78 2.09; H -0.66 0.08 2.90; C 0.83 1.25 1.68; H 1.77 0.97 2.14; C 0.65 2.18 0.61; H 1.42 2.70 0.05; C -0.71 2.23 0.31; H -1.15 2.80 -0.51; C -1.40 1.40 1.25; H -2.48 1.28 1.32; Cl 1.02 -1.72 1.43; Cl 0.89 2.36 -2.52; C 2.52 -1.43 -1.38; H 2.42 -2.05 -0.48; H 1.93 -1.85 -2.20; H 3.57 -1.44 -1.71; N 2.11 -0.03 -1.08; C 3.15 0.45 -0.13; H 4.15 0.29 -0.56; H 3.04 1.52 0.08; H 3.09 -0.12 0.81; Si 2.57 0.89 -2.83; H 1.92 -0.04 -3.79; H 3.93 0.28 -2.58; H 3.16 2.02 -3.62"}], "lowest_complexes_found": [{"what": "an intermediate that of the reacting bonds has only the old Si–N and the new Mo–N", "enthalpy_over_the_free_reactants_at_298_K_kJ_mol": {"ωB97M-V": 62.1, "PW6B95-D3(BJ)": 62.2, "PBE0-D3(BJ)": 76.9, "r²SCAN-D4": 84.9, "range": "22.8 kJ/mol, 32% of their mean size", "signs": "agree"}, "entropy_at_298_K_J_mol_K": -227.5, "parting": ["Mo–Cl 4.01 Å, order 0.06", "Si–N 1.83 Å, order 0.82"], "forming": ["Mo–N 2.39 Å, order 0.41", "Si–Cl 3.07 Å, order 0.23"], "charge_on_the_first_reactants_atoms_e": -0.1}]}], "rates": {"°C": [100, 200, 300, 400], "log10_rate_constant_cm3_per_molecule_and_s": {"ωB97M-V": [-36.7, -32.6, -29.8, -27.9], "PW6B95-D3(BJ)": [-35.8, -31.9, -29.3, -27.4], "PBE0-D3(BJ)": [-37.4, -33.1, -30.3, -28.3], "r²SCAN-D4": [-36.9, -32.7, -30.0, -28.1], "range": [1.6, 1.2, 1.0, 0.9]}, "ωB97M-V_log10_chance_per_collision": [-27.1, -23.1, -20.4, -18.5], "ωB97M-V_limited_at_300_°C_by": "a saddle", "ωB97M-V_tunnelling_factor_at_the_highest_saddle": [1.0, 1.0, 1.0, 1.0]}, "doubts": ["Some of these results are doubtful; see the notes after them."], "notes_on_the_results": {"doubts": ["On the potential the singlet saddle's descent towards the products stops in a strained form, about 23 kJ/mol over them. The way between the two wasn't sought, so the barrier may be higher."]}, "run_times": ["search over shapes, conformers and spins, with the learned potential OrbMol-v2, 3 runs (5 to 23 atoms): 12 to 329 s each on 4 vCPUs (AMD EPYC).", "ωB97X-D3(BJ) relaxations and vibrations, and single points in four functionals, in PySCF, 2 runs (23 to 31 atoms): 3,498 to 7,842 s each on 16 vCPUs (AMD EPYC, Intel Xeon).", "ωB97X-D3(BJ) relaxations and vibrations, and single points in four functionals, in PySCF, 2 runs (5 to 13 atoms): 37 to 245 s each on 4 vCPUs (AMD EPYC).", "search over shapes, conformers and spins, with the learned potential OrbMol-v2 (31 atoms): 546 s on 16 vCPUs (AMD EPYC).", "search for a reaction's path, with the learned potential OrbMol-v2, 2 runs (36 atoms): 3,464 to 3,569 s each on 16 vCPUs (AMD EPYC, Intel Xeon).", "ωB97X-D3(BJ) saddle search and vibrations, and single points in four functionals, in PySCF, 2 runs (36 atoms): 5,358 to 29,272 s each on 32 vCPUs (AMD EPYC, Intel Xeon).", "ωB97X-D3(BJ) relaxation of a complex, its vibrations, and single points in four functionals, in PySCF (36 atoms): 11,344 s on 32 vCPUs (Intel Xeon)."]}